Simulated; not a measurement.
{"property": "the segregation of a surface solute to a step, and its effect on the step's energy", "crystal": "fcc Cu", "terrace": "(100)", "step": "the step along [011]", "guest": "Pt", "series": ["Solutes at the step along [011] on Cu(100), by the guest", "Pt as a solute at steps, by the surface and its step"], "method": "Plane-wave PAW DFT in VASP 6.6.1, in r²SCAN+rVV10, PBEsol and RPBE, with the datasets Cu and Pt (made for PBE), a cutoff of 400 eV and 0.3 eV of first-order Methfessel–Paxton smearing, from which the energies are extrapolated to none. In rVV10, b is 11.95. PBEsol relaxed the atoms, keeping their symmetry, until no force passed 0.019 eV/Å, with rough real-space projectors and 12 k-points in the whole zone. Each method's energy is a single point on that structure, stretched to the method's own bulk lattice, on 20 k-points in PBEsol and as dense a mesh in the others. The runs have no spin. There is no spin–orbit, zero-point or thermal term. No reconstruction was tried, though some real faces and edges have one. The slab is a (9 -1 1) vicinal face of 81 atoms, about 6 layers thick with its lowest 39 atoms held, whose terraces are 11.4 Å wide. It has one guest in each 7.6 Å along the steps. All sites share that cell and k-mesh, and the single points have a dipole correction.", "definitions": "The guest took the place of one Cu atom in the top layer: in the terrace's middle, in the step's edge, or in its foot, which is the lower terrace's first bare row. It was also added against the step, where the next row would begin, and in each sort of hollow in the terrace's middle. Those slabs have one more Cu atom, which is counted at the bulk metal's energy, as if it came from a kink. Deeper sites, kinks and pairs of guests weren't tried, and any of them may lie lower. The binding is the lowest energy in the terrace's middle less the lowest at the step, so a positive one means that the guest gathers at steps. The ratio of occupancies is the Boltzmann factor of that alone, for dilute guests in equilibrium. The change in the step's energy is for moving one guest from the terraces to each 7.6 Å of step. Distances are PBEsol's, with the edge and the terrace's plane taken at the unrelaxed sites, and neighbours' coordinates are along the step, across it towards the lower terrace, and up from the terrace. A change in the work function is from the clean slab's, is converged only to about 0.04 eV, and is left out where a run's density hadn't settled enough for that.", "known_errors": "This method missed our check against 30 observations of whether a guest gathers at steps, which asked it to beat always guessing steps. The sign of r²SCAN+rVV10's binding was right in 27 of the 29 that it was run on, and PBEsol's and RPBE's in 28 of 30, exactly as many as by that guess. Every wrong sign was that of a binding within about 0.06 eV of zero, and r²SCAN+rVV10's for Fe in Pt compared unlike magnetic states. The test is weak: only two of the observed guests stay on terraces, several were seen as rows and not as single atoms, and it doesn't test the binding's size. Those counts are for our usual k-mesh. On a denser one, r²SCAN+rVV10's binding of S on Cu(100) goes from just under zero to 0.02 eV, which makes that sign wrong too. The cell's size is the largest numerical error that we found. In PBEsol tests of guests on Cu, Mo and Ru, terraces about 1.5 times as wide moved the binding by 0.01 to 0.12 eV, which is 5 to 40% of those over 0.1 eV. From five to seven layers, that of Cu in Mo ranged from 0.30 to 0.35 eV. From five to eight, that of In in Cu fell from 0.13 to 0.09 eV, though on a denser k-mesh only from 0.11 to 0.10. Denser meshes moved four guests' bindings by at most 0.02 eV (17%), but that of S on a thinner slab of Cu(100) from 0.03 to 0.06 eV. For 40 guests on Cu and Ag that we chose for their sensitivity to the mesh, one 1.4 times as dense each way as our usual one moved the bindings by a median of 0.03 eV and by at most 0.05 eV, and those over 0.1 eV by 4 to 30%. On Al, a mesh 1.7 times as dense each way as our usual one moved them by up to 0.05 eV, which took that of Ag from 0.25 to 0.20 eV (20%). Relaxing in each method moved those of In and O on Cu, which have no spin, by under 0.01 eV (5%). In r²SCAN+rVV10 it lowered that of Mo in Cu, whose moment differs between methods, by 0.03 eV (19%). Randomly moved starts found no lower site in four cases.", "binding_to_the_step_eV": {"r²SCAN+rVV10": 0.24, "PBEsol": 0.26, "RPBE": 0.21}, "agreement": "The methods agree on its sign, and their range is 20% of their mean.", "energies_relative_to_that_in_the_terrace_eV": {"in the edge": {"r²SCAN+rVV10": 0.03, "PBEsol": 0.04, "RPBE": 0.0}, "in the foot": {"r²SCAN+rVV10": -0.24, "PBEsol": -0.26, "RPBE": -0.21}, "added against the step": {"r²SCAN+rVV10": 0.6, "PBEsol": 0.65, "RPBE": 0.48}, "added on the terrace": {"r²SCAN+rVV10": 1.16, "PBEsol": 1.22, "RPBE": 0.88}}, "lowest_at_the_step": {"r²SCAN+rVV10": "in the foot", "PBEsol": "in the foot", "RPBE": "in the foot"}, "check_of_the_k_mesh": "On the relaxations' mesh, which is about 1.5 times as coarse each way, PBEsol's binding changes by -12 meV (5%), and its energies relative to the terrace by up to 34 meV.", "log10_of_the_ratio_of_the_best_step_site's_occupancy_to_the_best_terrace_site's": {"25 °C": {"r²SCAN+rVV10": 4.0, "PBEsol": 4.4, "RPBE": 3.6}, "200 °C": {"r²SCAN+rVV10": 2.5, "PBEsol": 2.8, "RPBE": 2.3}, "400 °C": {"r²SCAN+rVV10": 1.8, "PBEsol": 2.0, "RPBE": 1.6}}, "change_in_the_step's_energy_at_this_coverage_meV_per_ang": {"r²SCAN+rVV10": -31, "PBEsol": -34, "RPBE": -27}, "clean_step_energy_from_thicker_slabs_meV_per_ang": {"r²SCAN+rVV10": 71, "PBEsol": 65, "RPBE": 46}, "sites": [{"site": 1, "place": "in the terrace", "nearest_atoms": "4 Cu of the terrace at 2.55 Å and 4 Cu beneath the surface at 2.56 Å", "above_the_terrace's_plane_ang": 0.04, "energy_relative_to_that_in_the_terrace_eV": {"r²SCAN+rVV10": 0.0, "PBEsol": 0.0, "RPBE": 0.0}, "neighbours_from_the_guest_ang": ["Cu 0.00 2.55 -0.06", "Cu 0.00 -2.55 -0.03", "Cu 2.55 0.00 -0.05", "Cu -2.55 0.00 -0.05", "Cu -1.27 -1.28 -1.82", "Cu 1.27 -1.28 -1.82", "Cu -1.27 1.27 -1.83", "Cu 1.27 1.27 -1.83"]}, {"site": 2, "place": "in the edge", "nearest_atoms": "2 Cu beneath the surface at 2.52 Å, 1 Cu of the terrace at 2.52 Å, 2 Cu of the foot at 2.54 Å and 2 Cu of the edge at 2.55 Å", "beyond_the_edge_ang": -0.08, "above_the_edge_ang": -0.01, "energy_relative_to_that_in_the_terrace_eV": {"r²SCAN+rVV10": 0.03, "PBEsol": 0.04, "RPBE": 0.0}, "neighbours_from_the_guest_ang": ["Cu 0.00 -2.52 -0.03", "Cu -1.28 -1.20 -1.80", "Cu 1.28 -1.20 -1.80", "Cu -1.27 1.40 -1.70", "Cu 1.27 1.40 -1.70", "Cu 2.54 0.03 -0.05", "Cu -2.54 0.03 -0.05"]}, {"site": 3, "place": "in the foot", "nearest_atoms": "2 Cu of the edge at 2.52 Å, 1 Cu of the terrace at 2.52 Å, 2 Cu of the foot at 2.56 Å and 5 Cu beneath the surface at 2.58 to 2.64 Å", "beyond_the_edge_ang": 1.34, "above_the_edge_ang": -1.66, "energy_relative_to_that_in_the_terrace_eV": {"r²SCAN+rVV10": -0.24, "PBEsol": -0.26, "RPBE": -0.21}, "change_in_the_work_function_eV": {"PBEsol": 0.05}, "neighbours_from_the_guest_ang": ["Cu 1.29 -1.44 1.61", "Cu -1.29 -1.44 1.61", "Cu 0.00 2.52 -0.12", "Cu 2.56 -0.04 -0.04", "Cu -2.56 -0.04 -0.04", "Cu -1.28 1.20 -1.89", "Cu 1.28 1.20 -1.89", "Cu 0.00 -2.63 -0.12", "Cu 1.27 -1.33 -1.90", "Cu -1.27 -1.33 -1.90"]}, {"site": 4, "place": "added against the step", "nearest_atoms": "2 Cu of the foot at 2.46 Å, 2 Cu of the terrace at 2.50 Å and 1 Cu of the edge at 2.51 Å", "beyond_the_edge_ang": 2.46, "above_the_edge_ang": -0.08, "energy_relative_to_that_in_the_terrace_eV": {"r²SCAN+rVV10": 0.6, "PBEsol": 0.65, "RPBE": 0.48}, "change_in_the_work_function_eV": {"PBEsol": 0.1}, "neighbours_from_the_guest_ang": ["Cu -1.31 -1.20 -1.70", "Cu 1.31 -1.20 -1.70", "Cu -1.29 1.35 -1.66", "Cu 1.29 1.35 -1.66", "Cu 0.00 -2.51 0.02"]}, {"site": 5, "place": "added on the terrace", "nearest_atoms": "4 Cu of the terrace at 2.44 Å", "above_the_terrace's_plane_ang": 1.6, "energy_relative_to_that_in_the_terrace_eV": {"r²SCAN+rVV10": 1.16, "PBEsol": 1.22, "RPBE": 0.88}, "neighbours_from_the_guest_ang": ["Cu 1.31 -1.31 -1.58", "Cu -1.31 -1.31 -1.58", "Cu 1.31 1.30 -1.60", "Cu -1.31 1.30 -1.60"]}], "clean_slab_in_PBEsol": {"work_function_eV": 4.6, "atom_of_the_terrace": {"neighbours_within_3.0_ang": 8, "filled_d_states'_centre_relative_to_the_Fermi_level_eV": -2.42}, "atom_of_the_foot": {"neighbours_within_3.0_ang": 10, "filled_d_states'_centre_relative_to_the_Fermi_level_eV": -2.65}, "atom_of_the_edge": {"neighbours_within_3.0_ang": 7, "filled_d_states'_centre_relative_to_the_Fermi_level_eV": -2.4}}, "bulk_lattices_ang": {"r²SCAN+rVV10": {"a": 3.571}, "PBEsol": {"a": 3.57}, "RPBE": {"a": 3.677}}, "run_times": ["r²SCAN+rVV10 fit of a bulk lattice, in VASP (1 atoms): 269 s on 16 vCPUs (AMD EPYC).", "PBEsol fit of a bulk lattice, in VASP (1 atoms): 50 s on 16 vCPUs (AMD EPYC).", "RPBE fit of a bulk lattice, in VASP (1 atoms): 55 s on 16 vCPUs (AMD EPYC).", "PBEsol relaxation of a slab, in VASP (27 atoms): 529 s on 16 vCPUs (AMD EPYC).", "PBEsol relaxation of a slab, in VASP, 5 runs (81 to 82 atoms): 1,400 to 2,332 s each on 32 vCPUs (AMD EPYC).", "PBEsol single point of a slab, in VASP, 7 runs (81 to 82 atoms): 671 to 1,121 s each on 32 vCPUs (AMD EPYC, Intel Xeon).", "r²SCAN+rVV10 single point of a slab, in VASP, 5 runs (81 to 82 atoms): 1,124 to 1,942 s each on 32 vCPUs (AMD EPYC, Intel Xeon).", "RPBE single point of a slab, in VASP, 5 runs (81 to 82 atoms): 623 to 1,223 s each on 32 vCPUs (AMD EPYC)."]}